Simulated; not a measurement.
{"material": "P6₃/mmc LiNbO₂(0001) on P2₁2₁2₁ As₂O₅(101)", "family": "junctions of semiconductors and insulators", "design": {"substrate": "As2O5", "film": "LiNbO2", "fit": 1}, "method": "One abrupt interface between two stoichiometric slabs in vacuum, at 0 K, with the film strained to the substrate. Indices are on the axes of each space group's standard setting. Each crystal was relaxed beforehand in r²SCAN+rVV10 in VASP. The learned potential PET-MAD ranked its faces and endings, and with D3 chose the arrangement, and but for magnetic metals and some other magnets set the film's thinning and inner displacements and each slab's far face, which DFT holds as they are. r²SCAN+rVV10 in our DFT code (PAW, 480 eV, dipole correction) relaxed up to 6 Å on each side of the interface, and the same atoms of each slab alone, for up to three pairs of endings. The values are those of the pair with the highest work of separation less the cost of its two cuts, which is the potential's less what the bare slabs gain in DFT. Band edges are those of the unstrained bulk crystals in HSE06, plus any spin–orbit shift from r²SCAN in VASP, lined up by the atoms' potentials in each slab's middle, and followed to the interface along any field there.", "check_against_measurements": {"summary": "The valence offsets were compared with published measurements on 103 pairs, whatever face was measured, and the conduction offsets on 40, many of them derived from measured gaps. They were 0.91 and 0.93 eV off (root mean square). Half of the valence offsets were within 0.38 eV, but 19 missed by over 1 eV, and the worst by 3.9 eV. Sorted afterwards, those with a face that is said to be made neutral by a partly filled plane, or with a warning of a field, did no better than predicting no change, and those with a gap of over 6 eV were about 1.2 eV off. The work and the dipole are unchecked. About a fifth of the library was added after this comparison: most of its magnets, ordered alloys and semimetals, every crystal of over 24 atoms, and those with Pr, Nd or a noble gas.", "properties": {"valence offset": {"bar": "missed, with a mean error in a change of 0.92 eV, against a bar of 0.35 and 1.76 for predicting no change", "least_change_taken_as_resolved": "0.95 eV"}, "conduction offset": {"bar": "missed, with a mean error in a change of 0.70 eV, against a bar of 0.35 and 1.42 for predicting no change", "least_change_taken_as_resolved": "0.95 eV"}}}, "warnings": ["Only those faces of As₂O₅ that have small cells were tried, so it may have one of lower energy.", "Nothing tests how far the two crystals would react in time, or whether this interface could be grown. Other faces, endings or oxygen contents can give very different values."], "caution": "Some of these results are doubtful; see the notes after them.", "substrate": {"formula": "As2O5", "space_group": "P2_12_12_1", "lattice_lengths_A": [4.635, 8.477, 8.655], "face": "(101)", "cells_in_the_ending": 1, "outer_planes_before_relaxing": "As, O₃ at 0.6 Å, AsO₄ at 1.2 Å, AsO₂ at 1.5 Å (the cut goes through a plane of As₂, and leaves it partly filled, with As)", "on_the_relaxed_bare_face": "each element's outermost atom lies at a depth of 0.0 Å for As and 0.3 Å for O", "hse06_gap_eV": 3.79, "r2scan_rvv10_gap_without_spin_orbit_coupling_eV": 2.52, "spin_orbit_coupling_included": true, "bare_ionisation_energy_eV": 9.18, "bare_electron_affinity_eV": 5.39}, "film": {"formula": "LiNbO2", "space_group": "P6_3/mmc", "lattice_lengths_A": [2.896, 2.896, 10.366], "face": "(0001)", "cells_in_the_ending": 2, "outer_planes_before_relaxing": "Li, O₂ at 1.3 Å, Nb₂ at 2.6 Å", "on_the_relaxed_bare_face": "each element's outermost atom lies at a depth of 0.0 Å for Li, 0.9 Å for O and 2.2 Å for Nb", "note": "The lattice lengths are the unstrained crystal's, and the bare levels the strained film's.", "hse06_gap_eV": 2.36, "r2scan_rvv10_gap_without_spin_orbit_coupling_eV": 1.85, "spin_orbit_coupling_included": true, "bare_ionisation_energy_eV": 1.54, "bare_electron_affinity_eV": -0.82}, "fit": "12 cells of LiNbO₂(0001) on 1 of As₂O₅(101), with [2-1-10] along [010], in 83.2 Å² and 332 atoms; the film is strained by −2.1% and −2.4% in the plane and +0.9% along its normal", "values": {"valence_offset_eV": 3.73, "conduction_offset_eV": 2.3, "work_of_separation_J_per_m2": 2.01, "shortest_distance_across_A": 1.81, "interface_dipole_eV": -3.91, "alignment": "staggered (type II), with the lower conduction edge in As₂O₅ and the higher valence edge in LiNbO₂"}, "standard_errors": {"valence_offset_eV": 0.2, "conduction_offset_eV": 0.2, "interface_dipole_eV": 0.2}, "definitions": {"valence_offset_eV": "The film's valence edge less the substrate's.", "conduction_offset_eV": "The film's conduction edge less the substrate's.", "work_of_separation_J_per_m2": "The energy to part the interface into two relaxed slabs, with the film still strained.", "shortest_distance_across_A": "The shortest distance between an atom of the substrate and one of the film.", "interface_dipole_eV": "How far joining raises the film's levels against the substrate's, from where a common vacuum level puts them.", "standard_errors": "Rough allowances for tied endings, a field in a slab, charge in r²SCAN's bands or a semimetal's gap on the k-mesh. They aren't statistical, and leave out the method's own error."}, "search": ["the learned potential PET-MAD, with D3's dispersion, relaxed 32 placings, and has a work of separation of 2.64 J/m² for this one", "As₂O₅ ends, before relaxing and in one cell of its face, in As, O₃ at 0.6 Å, AsO₄ at 1.2 Å, AsO₂ at 1.5 Å (the cut goes through a plane of As₂, and leaves it partly filled, with As)", "LiNbO₂(0001) is made neutral by a partly filled outer plane, and ends, before relaxing and in 2 cells of its face, in Li, O₂ at 1.3 Å, Nb₂ at 2.6 Å"], "other_endings": [], "bonding": "shortest distance across 1.81 Å (Li–O, the film's atom first); contacts within 1.17 times their covalent radii and 0.7 Å of both atoms' shortest: Li–O 13.2 per nm² at 1.81–2.18 Å, Li–As 1.2 per nm² at 2.69 Å", "structure": {"cell_A": [[8.477, 0.0, 0.0], [0.0, 9.818, 0.0], [0.0, 0.0, 56.0]], "symbols": "As O O O O O As O O O O As O As As O As O O O O As O O O O O As As O O O O O As O O O O As O As As O As O O O O As O O O O O As As O O O O O As O O O O As O As As O As O O O O As O O O O O As As O O O O O As O O O O As O As As O As O O O O As O O O O O As As O O O O O As O O O O As O As As O As O O O O As O O O O O As Li O O Nb Nb O O Li Li O O Nb Nb O O Li Li O O Nb Nb O O Li Li O O Nb Nb O O Li Li O O Nb Nb O O Li Li O O Nb Nb O O Li Li O O Nb Nb O O Li Li O O Nb Nb O O Li Li O O Nb Nb O O Li Li O O Nb Nb O O Li Li O O Nb Nb O O Li Li O O Nb Nb O O Li Li O O Nb Nb O O Li Li O O Nb Nb O O Li Li O O Nb Nb O O Li Li O O Nb Nb O O Li Li O O Nb Nb O O Li Li O O Nb Nb O O Li Li O O Nb Nb O O Li Li O O Nb Nb O O Li Li O O Nb Nb O O Li Li O O Nb Nb O O Li Li O O Nb Nb O O Li Li O O Nb Nb O O Li", "substrate_atoms": 140, "positions_from_the_learned_potential_A": [[1.4, 9.42, 7.1], [1.81, 1.32, 7.42], [5.27, 8.39, 7.44], [7.64, 3.14, 7.52], [4.23, 0.94, 8.19], [8.44, 9.27, 8.18], [2.94, 2.11, 8.54], [2.53, 8.62, 8.24], [1.9, 3.56, 8.44], [6.39, 6.06, 8.51], [4.96, 5.98, 8.62], [4.22, 9.03, 8.47], [4.34, 3.25, 8.57], [0.16, 3.44, 8.73], [4.6, 4.56, 9.62], [0.06, 4.98, 9.52], [8.23, 8.95, 9.85], [0.11, 2.15, 9.92], [2.72, 1.59, 10.15], [6.1, 4.34, 10.35], [6.62, 9.4, 10.09], [7.14, 5.91, 10.2], [4.17, 8.7, 10.16], [8.4, 7.29, 10.17], [3.31, 4.87, 10.63], [0.94, 9.67, 10.79], [5.85, 6.9, 10.96], [1.25, 1.68, 11.21], [5.54, 8.61, 11.38], [1.54, 3.38, 11.75], [5.13, 0.58, 11.8], [7.61, 5.35, 11.87], [4.19, 2.95, 12.19], [8.26, 1.6, 12.28], [2.94, 4.28, 12.42], [2.31, 0.93, 12.52], [1.9, 5.79, 12.47], [6.92, 8.71, 12.53], [4.27, 8.07, 12.59], [3.96, 1.35, 12.72], [4.42, 5.24, 12.96], [0.28, 5.74, 13.0], [4.52, 6.77, 13.67], [0.18, 7.27, 13.71], [8.2, 1.34, 13.95], [0.04, 4.42, 14.04], [2.68, 3.81, 14.13], [6.15, 6.72, 14.17], [6.56, 1.79, 14.19], [7.19, 8.24, 14.26], [4.06, 1.1, 14.39], [8.44, 9.55, 14.47], [3.31, 7.1, 14.8], [0.92, 2.1, 14.85], [5.79, 9.14, 14.93], [1.29, 3.87, 15.26], [5.53, 1.02, 15.49], [1.56, 5.55, 15.83], [5.16, 2.78, 15.9], [7.55, 7.6, 15.95], [4.2, 5.15, 16.28], [8.29, 3.78, 16.37], [2.95, 6.46, 16.5], [2.33, 3.09, 16.57], [1.91, 7.98, 16.58], [6.92, 1.07, 16.62], [4.28, 0.47, 16.71], [3.96, 3.54, 16.81], [4.42, 7.43, 17.04], [0.28, 7.93, 17.08], [4.52, 8.96, 17.76], [0.18, 9.46, 17.8], [8.2, 3.53, 18.03], [0.04, 6.6, 18.13], [2.68, 6.0, 18.22], [6.15, 8.91, 18.26], [6.56, 3.98, 18.27], [7.19, 0.61, 18.34], [4.06, 3.29, 18.47], [8.44, 1.92, 18.56], [3.31, 9.29, 18.89], [0.92, 4.29, 18.94], [5.79, 1.51, 19.01], [1.29, 6.05, 19.35], [5.53, 3.2, 19.58], [1.56, 7.74, 19.91], [5.16, 4.97, 19.99], [7.55, 9.79, 20.04], [4.2, 7.33, 20.37], [8.29, 5.97, 20.45], [2.95, 8.65, 20.58], [2.33, 5.28, 20.65], [1.91, 0.35, 20.67], [6.92, 3.26, 20.71], [4.28, 2.65, 20.8], [3.96, 5.72, 20.89], [4.42, 9.62, 21.13], [0.28, 0.3, 21.17], [4.52, 1.33, 21.84], [0.18, 1.83, 21.88], [8.23, 5.71, 22.09], [0.07, 8.83, 22.26], [2.73, 8.22, 22.33], [6.15, 1.3, 22.4], [6.59, 6.17, 22.34], [7.2, 2.79, 22.41], [4.04, 5.51, 22.58], [8.44, 4.11, 22.65], [3.29, 1.55, 23.0], [0.97, 6.46, 22.97], [5.79, 3.71, 23.09], [1.35, 8.23, 23.41], [5.53, 5.38, 23.58], [1.58, 0.03, 24.2], [5.26, 7.11, 24.16], [7.56, 2.26, 24.24], [4.27, 9.46, 24.47], [8.35, 8.04, 24.51], [3.01, 0.98, 24.79], [2.38, 7.38, 24.73], [1.88, 2.51, 24.87], [7.02, 5.37, 24.69], [4.37, 4.88, 24.96], [3.99, 7.88, 24.94], [4.56, 2.05, 25.06], [0.27, 2.35, 25.42], [4.54, 3.48, 25.9], [0.18, 3.9, 26.33], [8.31, 7.88, 26.16], [8.44, 1.27, 26.64], [2.92, 0.7, 26.48], [6.18, 3.46, 26.56], [6.67, 8.37, 26.32], [7.2, 4.94, 26.31], [4.12, 7.66, 26.65], [8.37, 6.23, 26.78], [3.59, 3.57, 27.27], [0.88, 8.44, 27.27], [5.91, 5.79, 27.21], [5.64, 7.58, 27.58], [4.81, 4.38, 48.9], [6.22, 3.53, 48.05], [4.81, 1.04, 47.98], [7.63, 2.68, 46.71], [6.22, 0.25, 46.65], [6.22, 3.5, 45.35], [4.81, 1.07, 45.32], [4.81, 4.32, 44.08], [6.22, 1.88, 44.08], [7.63, 2.69, 42.81], [6.22, 0.24, 42.81], [6.22, 3.51, 41.47], [4.81, 1.06, 41.47], [7.63, 2.69, 40.13], [6.22, 0.24, 40.13], [4.81, 4.33, 38.85], [6.22, 1.87, 38.85], [6.22, 3.51, 37.58], [4.81, 1.06, 37.58], [7.63, 2.69, 36.24], [6.22, 0.24, 36.24], [6.22, 3.51, 34.9], [4.8, 1.06, 34.9], [4.81, 4.32, 33.62], [6.22, 1.87, 33.6], [7.65, 2.69, 32.36], [6.22, 0.23, 32.36], [6.23, 3.49, 31.03], [4.82, 1.05, 31.0], [7.62, 2.67, 29.74], [6.24, 0.24, 29.75], [3.59, 1.59, 28.04], [4.81, 9.28, 48.9], [6.22, 8.44, 48.05], [4.81, 5.95, 47.98], [7.63, 7.59, 46.71], [6.22, 5.16, 46.65], [6.22, 8.41, 45.35], [4.81, 5.98, 45.32], [4.81, 9.23, 44.08], [6.22, 6.79, 44.08], [7.63, 7.6, 42.81], [6.22, 5.15, 42.81], [6.22, 8.42, 41.47], [4.81, 5.97, 41.47], [7.63, 7.6, 40.13], [6.22, 5.15, 40.13], [4.81, 9.24, 38.85], [6.22, 6.78, 38.85], [6.22, 8.42, 37.58], [4.81, 5.97, 37.58], [7.63, 7.6, 36.24], [6.22, 5.15, 36.24], [6.22, 8.42, 34.9], [4.8, 5.97, 34.9], [4.81, 9.24, 33.6], [6.23, 6.79, 33.61], [7.64, 7.59, 32.36], [6.24, 5.13, 32.39], [6.22, 8.41, 31.03], [4.81, 5.96, 31.08], [7.65, 7.58, 29.76], [6.2, 5.13, 29.8], [4.89, 4.46, 28.48], [7.63, 4.38, 48.9], [0.57, 3.53, 48.05], [7.63, 1.04, 47.98], [1.98, 2.68, 46.71], [0.57, 0.25, 46.65], [0.57, 3.5, 45.35], [7.63, 1.07, 45.32], [7.64, 4.32, 44.08], [0.57, 1.88, 44.08], [1.98, 2.69, 42.81], [0.57, 0.24, 42.81], [0.57, 3.51, 41.47], [7.63, 1.06, 41.47], [1.98, 2.69, 40.13], [0.57, 0.24, 40.13], [7.63, 4.33, 38.85], [0.57, 1.87, 38.85], [0.57, 3.51, 37.58], [7.63, 1.06, 37.58], [1.98, 2.69, 36.24], [0.57, 0.24, 36.24], [0.57, 3.51, 34.9], [7.63, 1.06, 34.9], [7.64, 4.32, 33.6], [0.58, 1.88, 33.59], [1.97, 2.69, 32.34], [0.58, 0.24, 32.36], [0.57, 3.51, 30.98], [7.64, 1.05, 31.03], [2.0, 2.71, 29.7], [0.56, 0.25, 29.75], [7.39, 1.41, 28.2], [7.63, 9.28, 48.9], [0.57, 8.44, 48.05], [7.63, 5.95, 47.98], [1.98, 7.59, 46.71], [0.57, 5.16, 46.65], [0.57, 8.41, 45.35], [7.63, 5.98, 45.32], [7.64, 9.23, 44.08], [0.57, 6.79, 44.08], [1.98, 7.6, 42.81], [0.57, 5.15, 42.81], [0.57, 8.42, 41.47], [7.63, 5.97, 41.47], [1.98, 7.6, 40.13], [0.57, 5.15, 40.13], [7.63, 9.24, 38.85], [0.57, 6.78, 38.85], [0.57, 8.42, 37.58], [7.63, 5.97, 37.58], [1.98, 7.6, 36.24], [0.57, 5.15, 36.24], [0.57, 8.42, 34.9], [7.63, 5.97, 34.9], [7.64, 9.24, 33.6], [0.57, 6.79, 33.6], [1.98, 7.61, 32.38], [0.57, 5.13, 32.35], [0.57, 8.43, 31.02], [7.64, 5.95, 31.01], [1.98, 7.58, 29.79], [0.61, 5.16, 29.71], [0.72, 6.98, 28.49], [1.98, 4.38, 48.9], [3.39, 3.53, 48.05], [1.98, 1.04, 47.98], [4.81, 2.68, 46.71], [3.39, 0.25, 46.65], [3.39, 3.5, 45.35], [1.98, 1.07, 45.32], [1.99, 4.32, 44.08], [3.4, 1.88, 44.08], [4.81, 2.69, 42.81], [3.39, 0.24, 42.81], [3.39, 3.51, 41.47], [1.98, 1.06, 41.47], [4.81, 2.69, 40.13], [3.39, 0.24, 40.13], [1.98, 4.33, 38.85], [3.39, 1.87, 38.85], [3.39, 3.51, 37.58], [1.98, 1.06, 37.58], [4.8, 2.69, 36.24], [3.39, 0.24, 36.24], [3.39, 3.51, 34.9], [1.98, 1.06, 34.9], [1.98, 4.32, 33.6], [3.39, 1.87, 33.59], [4.81, 2.67, 32.37], [3.39, 0.25, 32.34], [3.4, 3.5, 31.02], [1.98, 1.06, 30.98], [4.81, 2.7, 29.74], [3.4, 0.26, 29.73], [1.41, 0.31, 27.4], [1.98, 9.28, 48.9], [3.39, 8.44, 48.05], [1.98, 5.95, 47.98], [4.81, 7.59, 46.71], [3.39, 5.16, 46.65], [3.39, 8.41, 45.35], [1.98, 5.98, 45.32], [1.99, 9.23, 44.08], [3.4, 6.79, 44.08], [4.81, 7.6, 42.81], [3.39, 5.15, 42.81], [3.39, 8.42, 41.47], [1.98, 5.97, 41.47], [4.81, 7.6, 40.13], [3.39, 5.15, 40.13], [1.98, 9.24, 38.85], [3.39, 6.78, 38.85], [3.39, 8.42, 37.58], [1.98, 5.97, 37.58], [4.8, 7.6, 36.24], [3.39, 5.15, 36.24], [3.39, 8.42, 34.9], [1.98, 5.97, 34.9], [1.98, 9.25, 33.6], [3.39, 6.79, 33.61], [4.8, 7.62, 32.4], [3.39, 5.13, 32.39], [3.39, 8.43, 31.02], [1.99, 5.96, 31.03], [4.78, 7.57, 29.86], [3.41, 5.13, 29.76], [1.94, 4.06, 28.22]], "relaxed_positions_A": [[1.4, 9.42, 7.1], [1.81, 1.32, 7.42], [5.27, 8.39, 7.44], [7.64, 3.14, 7.52], [4.23, 0.94, 8.19], [8.44, 9.27, 8.18], [2.94, 2.11, 8.54], [2.53, 8.62, 8.24], [1.9, 3.56, 8.44], [6.39, 6.06, 8.51], [4.96, 5.98, 8.62], [4.22, 9.03, 8.47], [4.34, 3.25, 8.57], [0.16, 3.44, 8.73], [4.6, 4.56, 9.62], [0.06, 4.98, 9.52], [8.23, 8.95, 9.85], [0.11, 2.15, 9.92], [2.72, 1.59, 10.15], [6.1, 4.34, 10.35], [6.62, 9.4, 10.09], [7.14, 5.91, 10.2], [4.17, 8.7, 10.16], [8.4, 7.29, 10.17], [3.31, 4.87, 10.63], [0.94, 9.67, 10.79], [5.85, 6.9, 10.96], [1.25, 1.68, 11.21], [5.54, 8.61, 11.38], [1.54, 3.38, 11.75], [5.13, 0.58, 11.8], [7.61, 5.35, 11.87], [4.19, 2.95, 12.19], [8.26, 1.6, 12.28], [2.94, 4.28, 12.42], [2.31, 0.93, 12.52], [1.9, 5.79, 12.47], [6.92, 8.71, 12.53], [4.27, 8.07, 12.59], [3.96, 1.35, 12.72], [4.42, 5.24, 12.96], [0.28, 5.74, 13.0], [4.52, 6.77, 13.67], [0.18, 7.27, 13.71], [8.2, 1.34, 13.95], [0.04, 4.42, 14.04], [2.68, 3.81, 14.13], [6.15, 6.72, 14.17], [6.56, 1.79, 14.19], [7.19, 8.24, 14.26], [4.06, 1.1, 14.39], [8.44, 9.55, 14.47], [3.31, 7.1, 14.8], [0.92, 2.1, 14.85], [5.79, 9.14, 14.93], [1.29, 3.87, 15.26], [5.53, 1.02, 15.49], [1.56, 5.55, 15.83], [5.16, 2.78, 15.9], [7.55, 7.6, 15.95], [4.2, 5.15, 16.28], [8.29, 3.78, 16.37], [2.95, 6.46, 16.5], [2.33, 3.09, 16.57], [1.91, 7.98, 16.58], [6.92, 1.07, 16.62], [4.28, 0.47, 16.71], [3.96, 3.54, 16.81], [4.42, 7.43, 17.04], [0.28, 7.93, 17.08], [4.52, 8.96, 17.76], [0.18, 9.46, 17.8], [8.2, 3.53, 18.03], [0.04, 6.6, 18.13], [2.68, 6.0, 18.22], [6.15, 8.91, 18.26], [6.56, 3.98, 18.27], [7.19, 0.61, 18.34], [4.06, 3.29, 18.47], [8.44, 1.92, 18.56], [3.31, 9.29, 18.89], [0.92, 4.29, 18.94], [5.79, 1.51, 19.01], [1.29, 6.05, 19.35], [5.53, 3.2, 19.58], [1.56, 7.74, 19.91], [5.16, 4.97, 19.99], [7.55, 9.79, 20.04], [4.2, 7.33, 20.37], [8.29, 5.97, 20.45], [2.95, 8.65, 20.58], [2.33, 5.28, 20.65], [1.91, 0.35, 20.67], [6.92, 3.26, 20.71], [4.28, 2.65, 20.8], [3.96, 5.72, 20.89], [4.42, 9.62, 21.13], [0.28, 0.3, 21.17], [4.52, 1.33, 21.84], [0.18, 1.83, 21.88], [8.22, 5.72, 22.11], [0.09, 8.81, 22.23], [2.73, 8.2, 22.31], [6.15, 1.3, 22.36], [6.58, 6.18, 22.33], [7.2, 2.8, 22.44], [4.04, 5.51, 22.56], [8.44, 4.12, 22.62], [3.29, 1.55, 22.97], [0.99, 6.46, 22.93], [5.78, 3.73, 23.05], [1.36, 8.23, 23.42], [5.52, 5.4, 23.59], [1.59, 0.03, 24.16], [5.23, 7.14, 24.13], [7.54, 2.26, 24.21], [4.26, 9.49, 24.49], [8.38, 8.02, 24.47], [2.98, 0.99, 24.82], [2.41, 7.38, 24.7], [1.81, 2.49, 24.82], [7.0, 5.38, 24.66], [4.35, 4.9, 24.92], [4.0, 7.9, 24.99], [4.5, 2.08, 25.03], [0.22, 2.35, 25.43], [4.5, 3.51, 25.89], [0.13, 3.91, 26.28], [8.32, 7.92, 26.14], [8.38, 1.24, 26.61], [2.85, 0.74, 26.5], [6.15, 3.49, 26.5], [6.69, 8.4, 26.27], [7.18, 4.99, 26.3], [4.15, 7.68, 26.67], [8.39, 6.25, 26.7], [3.55, 3.62, 27.23], [0.96, 8.44, 27.19], [5.92, 5.84, 27.2], [5.69, 7.66, 27.65], [4.83, 4.33, 48.83], [6.25, 3.49, 47.97], [4.83, 0.99, 47.91], [7.66, 2.64, 46.63], [6.24, 0.2, 46.58], [6.24, 3.45, 45.28], [4.83, 1.03, 45.25], [4.84, 4.28, 44.01], [6.25, 1.84, 44.01], [7.66, 2.65, 42.73], [6.25, 0.19, 42.73], [6.25, 3.46, 41.4], [4.83, 1.01, 41.4], [7.66, 2.65, 40.06], [6.25, 0.19, 40.06], [4.83, 4.28, 38.78], [6.24, 1.83, 38.78], [6.24, 3.46, 37.51], [4.83, 1.01, 37.51], [7.66, 2.65, 36.17], [6.24, 0.19, 36.17], [6.24, 3.47, 34.83], [4.83, 1.01, 34.83], [4.83, 4.28, 33.56], [6.24, 1.82, 33.55], [7.67, 2.64, 32.27], [6.24, 0.18, 32.27], [6.25, 3.45, 30.95], [4.84, 1.01, 30.92], [7.64, 2.62, 29.66], [6.27, 0.2, 29.64], [3.51, 1.69, 28.19], [4.83, 9.24, 48.83], [6.25, 8.4, 47.97], [4.83, 5.9, 47.91], [7.66, 7.55, 46.63], [6.24, 5.11, 46.58], [6.24, 8.36, 45.28], [4.83, 5.94, 45.25], [4.84, 9.19, 44.01], [6.25, 6.75, 44.01], [7.66, 7.56, 42.73], [6.25, 5.1, 42.73], [6.25, 8.37, 41.4], [4.83, 5.92, 41.4], [7.66, 7.55, 40.06], [6.25, 5.1, 40.06], [4.83, 9.19, 38.78], [6.24, 6.74, 38.78], [6.24, 8.37, 37.51], [4.83, 5.92, 37.51], [7.66, 7.56, 36.17], [6.24, 5.1, 36.17], [6.24, 8.38, 34.83], [4.83, 5.92, 34.83], [4.83, 9.19, 33.54], [6.25, 6.74, 33.55], [7.66, 7.55, 32.27], [6.26, 5.09, 32.3], [6.25, 8.37, 30.93], [4.83, 5.92, 31.0], [7.67, 7.53, 29.64], [6.21, 5.08, 29.72], [4.88, 4.44, 28.5], [7.66, 4.33, 48.83], [0.59, 3.49, 47.97], [7.66, 0.99, 47.91], [2.01, 2.64, 46.63], [0.59, 0.2, 46.58], [0.59, 3.45, 45.28], [7.66, 1.03, 45.25], [7.66, 4.28, 44.01], [0.6, 1.84, 44.01], [2.01, 2.65, 42.73], [0.59, 0.19, 42.73], [0.59, 3.46, 41.4], [7.66, 1.01, 41.4], [2.01, 2.65, 40.06], [0.6, 0.19, 40.06], [7.66, 4.28, 38.78], [0.59, 1.83, 38.78], [0.59, 3.46, 37.51], [7.66, 1.01, 37.51], [2.0, 2.65, 36.17], [0.59, 0.19, 36.17], [0.59, 3.47, 34.83], [7.66, 1.01, 34.83], [7.66, 4.28, 33.55], [0.59, 1.83, 33.54], [1.99, 2.64, 32.26], [0.6, 0.19, 32.27], [0.59, 3.47, 30.91], [7.66, 1.0, 30.94], [2.03, 2.66, 29.61], [0.59, 0.21, 29.65], [7.28, 1.36, 28.21], [7.66, 9.24, 48.83], [0.59, 8.4, 47.97], [7.66, 5.9, 47.91], [2.01, 7.55, 46.63], [0.59, 5.11, 46.58], [0.59, 8.36, 45.28], [7.66, 5.94, 45.25], [7.66, 9.19, 44.01], [0.6, 6.75, 44.01], [2.01, 7.56, 42.73], [0.59, 5.1, 42.73], [0.59, 8.37, 41.4], [7.66, 5.92, 41.4], [2.01, 7.55, 40.06], [0.6, 5.1, 40.06], [7.66, 9.19, 38.78], [0.59, 6.74, 38.78], [0.59, 8.37, 37.51], [7.66, 5.92, 37.51], [2.0, 7.56, 36.17], [0.59, 5.1, 36.17], [0.59, 8.38, 34.83], [7.66, 5.92, 34.83], [7.65, 9.19, 33.54], [0.59, 6.74, 33.54], [2.0, 7.57, 32.28], [0.59, 5.09, 32.26], [0.59, 8.38, 30.93], [7.65, 5.91, 30.93], [2.0, 7.53, 29.7], [0.64, 5.12, 29.61], [0.72, 6.92, 28.47], [2.01, 4.33, 48.83], [3.42, 3.49, 47.97], [2.01, 0.99, 47.91], [4.83, 2.64, 46.63], [3.42, 0.2, 46.58], [3.42, 3.45, 45.28], [2.01, 1.03, 45.25], [2.01, 4.28, 44.01], [3.42, 1.84, 44.01], [4.83, 2.65, 42.73], [3.42, 0.19, 42.73], [3.42, 3.46, 41.4], [2.01, 1.01, 41.4], [4.83, 2.65, 40.06], [3.42, 0.19, 40.06], [2.01, 4.28, 38.78], [3.42, 1.83, 38.78], [3.42, 3.46, 37.51], [2.01, 1.01, 37.51], [4.83, 2.65, 36.17], [3.42, 0.19, 36.17], [3.42, 3.47, 34.83], [2.0, 1.01, 34.83], [2.0, 4.28, 33.55], [3.42, 1.82, 33.54], [4.84, 2.63, 32.28], [3.42, 0.2, 32.25], [3.42, 3.46, 30.96], [2.01, 1.02, 30.91], [4.82, 2.66, 29.64], [3.42, 0.22, 29.64], [1.37, 0.33, 27.63], [2.01, 9.24, 48.83], [3.42, 8.4, 47.97], [2.01, 5.9, 47.91], [4.83, 7.55, 46.63], [3.42, 5.11, 46.58], [3.42, 8.36, 45.28], [2.01, 5.94, 45.25], [2.01, 9.19, 44.01], [3.42, 6.75, 44.01], [4.83, 7.56, 42.73], [3.42, 5.1, 42.73], [3.42, 8.37, 41.4], [2.01, 5.92, 41.4], [4.83, 7.55, 40.06], [3.42, 5.1, 40.06], [2.01, 9.19, 38.78], [3.42, 6.74, 38.78], [3.42, 8.37, 37.51], [2.01, 5.92, 37.51], [4.83, 7.56, 36.17], [3.42, 5.1, 36.17], [3.42, 8.38, 34.83], [2.0, 5.92, 34.83], [2.0, 9.2, 33.54], [3.41, 6.75, 33.56], [4.82, 7.57, 32.29], [3.41, 5.09, 32.31], [3.4, 8.38, 30.93], [2.02, 5.92, 30.96], [4.8, 7.51, 29.72], [3.43, 5.08, 29.68], [2.04, 4.2, 28.37]], "largest_force_eV_per_A": 0.054}, "notes_on_the_results": {"warnings": ["As₂O₅'s bare levels, and so the dipole, are those of its partly filled plane, and may be far from a real surface's. So may the line-up, where the crystals hardly bond.", "Alone, the slab of LiNbO₂ has states deep in its gap, as a face that isn't fully reconstructed does. Its bare levels, the dipole and the work may therefore be far from a real surface's, and so may the line-up where the crystals hardly bond.", "In r²SCAN's narrower gaps the two crystals' bands overlap, so charge that passes between them may make the offsets too small.", "The joined cell has rearranged, moving an atom of Li in LiNbO₂ by 2.9 Å, and another search could end elsewhere.", "The crystals have begun to react or mix, and the values include that. These atoms have lost at least half of their shortest bonds to their own crystal, and are bonded to the other: 1 Li of LiNbO₂ (from O to O)."]}, "run_times": ["structure search with the learned potential PET-MAD and D3 (332 atoms): 1,678 s on 16 vCPUs (AMD EPYC).", "r²SCAN+rVV10 potentials and edges of a bulk crystal in our DFT code, 2 runs (8 to 28 atoms): 8 to 23 s each on 16 vCPUs (AMD EPYC, Intel Xeon).", "HSE06 band edges of a bulk crystal in our DFT code (28 atoms): 14 s on 60 vCPUs (AMD EPYC).", "HSE06 band edges of a bulk crystal in our DFT code (8 atoms): 5 s on 16 vCPUs (AMD EPYC).", "r²SCAN+rVV10 relaxation of a slab in our DFT code, 2 runs (140 to 332 atoms): 459 to 1,745 s each on 16 vCPUs (Intel Xeon).", "r²SCAN+rVV10 single point of a slab in our DFT code, 2 runs (140 to 332 atoms): 93 to 517 s each on 16 vCPUs (Intel Xeon).", "r²SCAN+rVV10 relaxation of a slab in our DFT code (192 atoms): 508 s on 16 vCPUs (Intel Xeon).", "r²SCAN+rVV10 single point of a slab in our DFT code (192 atoms): 614 s on 16 vCPUs (Intel Xeon)."]}